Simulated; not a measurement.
{"property": "segregation of a dopant, solute or vacancy to a planar fault", "host": "WSi2", "host_structure": "C11b", "fault": "stacking fault on (1 1 0), with a shift of 1/4[1 -1 1]", "guest": "Nb on a site of W", "series": ["Guests on sites of W at the stacking fault on (1 1 0), with a shift of 1/4[1 -1 1] in C11b WSi2"], "definition": "A segregation energy is that of the cell with the guest at a site, less that with it at the reference, 12.5 Å from the fault's middle. A negative one means that the fault binds the guest.", "method": "r²SCAN, with plane waves and PAW, in a fixed periodic cell of 132 sites, in which the faults lie 25 Å apart and the guest 9.0 Å from its images. The learned potential PET-MAD, which knows no charge, relaxed 15 starts, with the guest or its neighbours pushed off each site. r²SCAN relaxed every atom, from each ideal site, keeping each start's symmetry. The plane waves faded out smoothly about a cutoff of 330 eV, with Gaussian smearing of 0.2 eV, and energies are taken to zero width. It was relaxed on 3×3×1 k-points, and its energy is on 8×8×2. The DFT code's search for lower electronic states ran on each final structure, on the coarser mesh, and included magnetic ones. PBEsol and RPBE repeated the main sites as single points on r²SCAN's structures, at 330 and 330 eV. The structures were scaled by 0.999 for PBEsol and 1.011 for RPBE, which brings the pure host to that functional's own volume. There is no spin–orbit coupling, and no vibration or temperature. Neighbours are listed out to 3.15 Å, or to 1.22 times the nearest one's distance if that is more.", "known_errors": "These segregation energies haven't been checked against measurements. Wider or longer cells, or denser k-meshes, moved the energies of ten substitutional solutes in nonmagnetic elemental metals by 0.005 eV (5%) on average, and at most by 0.02. Larger cells weren't tried in compounds. A search with three times the starts and no symmetry changed one of 13 cases drawn at random, none of them an interstitial, by over 0.01 eV. That was Ni in TiN, by 0.06, which can leave its site in several directions. A metal's expansion is an estimate, corrected by the finer mesh's stress and a guessed stiffness, and can differ by 0.05 Å from its relaxed structure's.", "segregation_energy_on_the_site_nearest_the_fault's_middle_eV": {"r2SCAN": -0.1, "PBEsol": -0.095, "RPBE": -0.091}, "agreement": "The methods agree on the sign. They span 0.009, or 9% of their mean size.", "lowest_site_near_the_fault": {"height_ang": -3.37, "segregation_energy_eV": {"r2SCAN": -0.139, "PBEsol": -0.131, "RPBE": -0.129}}, "sites": [{"height_ang": -1.12, "segregation_energy_eV": {"r2SCAN": -0.1, "PBEsol": -0.095, "RPBE": -0.091}, "r2SCAN": {"without_the_guest": {"neighbours_ang": "4 Si at 2.591, 2 Si at 2.602, 2 Si at 2.608, 2 Si at 2.636", "bader_charge_e": 0.06}, "neighbours_ang": "4 Si at 2.595, 2 Si at 2.612, 2 Si at 2.619, 2 Si at 2.641", "move_off_the_site_ang": 0.01, "bader_charge_e": 0.76, "segregation_on_the_coarser_mesh_eV": -0.113}}, {"height_ang": -3.37, "segregation_energy_eV": {"r2SCAN": -0.139, "PBEsol": -0.131, "RPBE": -0.129}, "r2SCAN": {"without_the_guest": {"neighbours_ang": "8 Si at 2.611, 2 Si at 2.616", "bader_charge_e": 0.1}, "neighbours_ang": "2 Si at 2.609, 6 Si at 2.618, 2 Si at 2.630", "move_off_the_site_ang": 0.01, "bader_charge_e": 0.76, "segregation_on_the_coarser_mesh_eV": -0.148}}, {"height_ang": -5.64, "segregation_energy_eV": {"r2SCAN": -0.031}, "r2SCAN": {"without_the_guest": {"neighbours_ang": "2 Si at 2.604, 4 Si at 2.609, 4 Si at 2.617", "bader_charge_e": 0.08}, "neighbours_ang": "4 Si at 2.613, 4 Si at 2.617, 2 Si at 2.623", "move_off_the_site_ang": 0.0, "bader_charge_e": 0.76, "segregation_on_the_coarser_mesh_eV": -0.034}}, {"height_ang": -10.19, "segregation_energy_eV": {"r2SCAN": -0.001}, "r2SCAN": {"without_the_guest": {"neighbours_ang": "8 Si at 2.611, 2 Si at 2.613", "bader_charge_e": 0.08}, "neighbours_ang": "8 Si at 2.615, 2 Si at 2.619", "move_off_the_site_ang": 0.0, "bader_charge_e": 0.76, "segregation_on_the_coarser_mesh_eV": -0.001}}, {"height_ang": 12.46, "role": "the reference", "stands_at_eV": 0.0, "r2SCAN": {"without_the_guest": {"neighbours_ang": "10 Si at 2.611", "bader_charge_e": 0.08}, "neighbours_ang": "10 Si at 2.616", "move_off_the_site_ang": 0.0, "bader_charge_e": 0.76}}], "relaxation_volume_at_the_reference_from_the_cell's_pressure_r2SCAN_ang3": 3.1, "clean_fault_r2SCAN": {"energy_mJ_per_m2": 518, "expansion_along_the_normal_ang": -0.06, "volume_for_each_site_ang3": 13.38}, "perfect_crystal_r2SCAN": {"space_group": "I4/mmm (139)", "unstrained_cell_to_which_the_indices_refer": {"a_ang": 3.211, "b_ang": 3.211, "c_ang": 7.804, "alpha": 90.0, "beta": 90.0, "gamma": 90.0}, "bulk_modulus_at_fixed_shape_and_sites_GPa": 237}, "structures_r2SCAN": {"about": "The atoms are those nearest the guest, in Å from it, with z along the fault's normal.", "cell_ang": [[9.029, 0.0, 0.0], [4.46, 7.85, 0.0], [-2.257, 0.0, 24.918]], "at_a_height_of_-1.12_ang": ["Nb 0.000 0.000 0.000", "Si -0.030 1.331 2.226", "Si 0.029 -1.331 2.227", "Si 2.234 1.320 -0.008", "Si -2.235 -1.320 -0.007", "Si -0.001 2.612 -0.001", "Si 0.001 -2.613 -0.001", "Si 1.115 0.651 -2.278", "Si -1.115 -0.653 -2.278", "Si 2.288 -1.320 -0.005", "Si -2.288 1.320 -0.006", "W 2.270 -0.003 2.239", "W -2.271 0.003 2.240", "W -1.145 1.965 -2.278", "W 1.145 -1.967 -2.278", "Si 2.258 2.606 2.222", "Si -2.259 -2.606 2.222", "Si -2.262 2.610 2.223", "Si 2.261 -2.610 2.222", "Si 1.118 3.273 -2.272", "Si -1.118 -3.275 -2.272", "Si -3.402 0.648 -2.273", "Si 3.402 -0.650 -2.273", "W -2.230 -3.925 -0.010", "W 4.515 0.000 -0.015", "W 3.378 1.966 -2.278", "W -3.378 -1.968 -2.278", "W 0.000 -0.001 -4.549", "Si 1.146 -0.650 4.485", "Si -1.147 0.651 4.485"], "at_the_reference": ["Nb 0.000 0.000 0.000", "Si -2.259 -1.315 0.000", "Si 2.259 1.315 0.000", "Si -0.029 2.616 0.000", "Si -2.260 1.317 0.000", "Si 2.260 -1.317 0.000", "Si 0.029 -2.616 0.000", "Si -1.115 -0.650 2.277", "Si -1.116 -0.649 -2.277", "Si 1.116 0.649 2.277", "Si 1.115 0.650 -2.277", "W -1.147 1.971 2.289", "W 1.147 -1.971 -2.289", "W -1.147 1.972 -2.289", "W 1.147 -1.972 2.289", "Si -3.400 0.648 2.271", "Si 1.116 3.276 2.271", "Si -3.401 0.648 -2.271", "Si 1.116 3.277 -2.271", "Si -1.116 -3.277 2.271", "Si 3.401 -0.648 2.271", "Si -1.116 -3.276 -2.271", "Si 3.400 -0.648 -2.271", "W 2.230 3.925 0.000", "W 4.514 0.000 0.000", "W -3.377 -1.966 2.284", "W -3.377 -1.965 -2.284", "W 3.377 1.965 2.284", "W 3.377 1.966 -2.284", "W -2.284 3.925 0.000"]}, "run_times": ["r²SCAN relaxation of the perfect crystal, in the DFT code (3 atoms): 45 s on 8 vCPUs (AMD EPYC).", "a search of a boundary's structures on the learned potential PET-MAD (33 atoms): 40 s on 16 vCPUs (Intel Xeon).", "r²SCAN relaxation of a fault, with single points of it and of the perfect crystal, in the DFT code (33 atoms): 418 s on 16 vCPUs (AMD EPYC).", "a search of a guest's sites and forms on the learned potential PET-MAD (132 atoms): 44 s on 16 vCPUs (AMD EPYC).", "r²SCAN runs of the wide cell without a guest, in the DFT code, 2 runs (132 atoms): 91 to 252 s each on 16 vCPUs (AMD EPYC).", "r²SCAN relaxation and single point of a guest at one site, in the DFT code, 5 runs (132 atoms): 618 to 846 s each on 16 vCPUs (AMD EPYC, Intel Xeon, Intel Xeon 6975P-C).", "PBEsol search for the perfect crystal's volume, in the DFT code (3 atoms): 11 s on 8 vCPUs (AMD EPYC).", "PBEsol single points on r²SCAN's structures, in the DFT code, 3 runs (132 atoms): 198 to 604 s each on 16 vCPUs (AMD EPYC, Intel Xeon).", "RPBE search for the perfect crystal's volume, in the DFT code (3 atoms): 21 s on 8 vCPUs (AMD EPYC).", "RPBE single points on r²SCAN's structures, in the DFT code, 3 runs (132 atoms): 298 to 631 s each on 16 vCPUs (Intel Xeon, Intel Xeon 6975P-C)."]}